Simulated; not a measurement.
{"formula": "LaBi2O4At", "space_group": "P4/mmm", "property": "band gap", "method": {"name": "HSE06, without phonons or spin–orbit coupling, but for the values that name the coupling", "program": "dft", "known_error": "In our tests on 56 compounds of Tl, Pb or Bi, HSE06 without spin–orbit coupling missed the measured gap by 0.5 eV on average, and was usually too wide."}, "notes": ["The change that spin–orbit coupling makes to the gap is from HSE06 made self-consistent with it.", "The gap with the coupling is the one to compare with measurement.", "In our tests on 16 gaps under 4 eV, HSE06 with the coupling was 0.2 eV narrower than measured on average, and it can be 1 eV narrower in an ionic crystal.", "The remaining notes are on the crystal's structure and ground state.", "Nearly all the compounds of At from which the hull is built are copies of like elements' compounds, so a missing competing phase is likelier than usual.", "Spin–orbit coupling, left out unless a result names it, is strong in At. In our r²SCAN tests it raised four astatides' formation energies by 0.2 eV per At atom, lowered KAtF₄'s by as much, and narrowed the astatides' gaps by up to 0.9 eV.", "The ground state's two gaps alone don't show whether spin–orbit coupling has inverted the bands."], "caution": "Some of these results are doubtful; see the notes after them.", "values": {"band_gap_eV": 1.14, "gap_type": "indirect", "valence_top_at": "X", "conduction_bottom_at": "Γ", "least_direct_gap_eV": 1.68, "least_direct_gap_at": "Γ", "band_gap_with_spin_orbit_eV": 0.51, "gap_type_with_spin_orbit": "direct, or nearly so", "least_direct_gap_with_spin_orbit_eV": 0.51}, "structure": {"cell": {"a": 4.023, "c": 9.943}, "sites": [["La", "1a", 0, 0, 0], ["Bi", "2h", 0.5, 0.5, 0.2558], ["O", "4i", 0, 0.5, 0.1511], ["At", "1b", 0, 0, 0.5]], "relaxed_in": "r²SCAN", "starting_structure": "a guess, made by putting other elements into another crystal's structure, with its cell estimated from like compounds, by learned potentials and a fit to DFT's volumes"}, "ground_state": {"method": "r²SCAN", "program": "dft", "energy_above_hull_meV_per_atom": 0, "band_gap_eV": 0.84, "band_gap_with_spin_orbit_eV": 0.28, "magnetic_order": "none"}, "notes_on_the_results": {"notes": ["In so narrow a gap the coupling may have inverted the bands, which this calculation doesn't check."]}, "run_times": {"this_property": ["HSE06 single point with band energies (8 atoms, 147 k-points, bands at 4 k-points): 24 s on 16 vCPUs (Intel Xeon).", "HSE06+SOC single point with band energies, 2 runs (8 atoms, 147 k-points): 6.4 min (bands at 1 k-point) and 9.4 min (bands at 5 k-points) on 16 vCPUs (Intel Xeon).", "Together these used 4.3 vCPU-hours."]}}